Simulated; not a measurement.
{"series": "Single impacts of Ar at 35 eV on amorphous Si₃N₄, along the normal, aimed at a point 0.1 Å from the highest atom of the first element in the host's formula", "what_changes": "the surface's ending or coverage, and with it the atoms at the aim", "about": "These values are gathered from the members' own records, and the series may have further members that aren't given here. A pair of members is compared in the methods that have both. The methods disagree on it if two put it in opposite orders, each by more than any stated margin, and it's otherwise too close to tell if one is within that margin. Signs are counted likewise. A percentage is null where the mean size is within the margin. Agreement between methods doesn't show that they're right.", "quantities": [{"quantity": "the share of its energy that the projectile takes away, in %", "methods_and_checks": ["Each value is from one trajectory of a neutral atom into a slab at rest, by Born–Oppenheimer dynamics in VASP in the functional that is named. It hasn't been checked against measurements. The periodic cells are small, which can change what leaves and the damage. Such cells were tested against much larger ones with Ar, on a learned potential. Where either cell lost an atom off its top, both lost as many in about 70%. The counts of broken bonds differed by 28% of their mean. Bonds are judged by distance."], "members": [{"member": "a rearranged form of amorphous Si₃N₄ with F and NH", "note": "In r²SCAN: The Ar is reflected, and keeps 3.49 eV (10.0% of its energy). Nothing else leaves within 548 fs. Once relaxed, atoms of the slab that have moved by over 1 Å: 1 Si, 3 F and 1 H (the deepest began 2.1 Å beneath the host's top), of which 2 took a like atom's place. The furthest move is 3.48 Å. Bonds between its remaining atoms that are broken: 3 Si–F and 1 Si–N. New ones: 3 Si–F and 2 Si–N (1.58 to 2.02 Å). Its own record lists a doubt.", "r²SCAN": 10.0}, {"member": "a rearranged form of amorphous Si₃N₄ with NH₂ and NH", "note": "In r²SCAN: The Ar is reflected, and keeps 0.85 eV (2.4% of its energy). Nothing else leaves within 287 fs. Once relaxed, atoms of the slab that have moved by over 1 Å: 2 Si, 3 N and 6 H (the deepest began 2.1 Å beneath the host's top), of which 2 took a like atom's place (1 with no change of bonds, as when a group turns). The furthest move is 3.91 Å. Bonds between its remaining atoms that are broken: 3 Si–N. New ones: 6 Si–N (1.70 to 2.13 Å). Its own record lists a doubt.", "r²SCAN": 2.4}]}, {"quantity": "the projectile's greatest depth beneath the top layer of Si atoms, in Å", "methods_and_checks": ["Each value is from one trajectory of a neutral atom into a slab at rest, by Born–Oppenheimer dynamics in VASP in the functional that is named. It hasn't been checked against measurements. That layer's height is the one above which the slab at rest has about one such atom per 30 Å²."], "members": [{"member": "a rearranged form of amorphous Si₃N₄ with F and NH", "note": "Its highest Si, which is bonded to 3 N and 1 F, lies 0.5 Å above that layer, and its highest atom of any kind 2.0 Å. Its own record lists a doubt.", "r²SCAN": -1.62}, {"member": "a rearranged form of amorphous Si₃N₄ with NH₂ and NH", "note": "Its highest Si, which is bonded to 4 N, lies 1.3 Å above that layer, and its highest atom of any kind 3.6 Å. Its own record lists a doubt.", "r²SCAN": -2.25}]}, {"quantity": "the greatest kinetic energy of any of the slab's atoms, in eV", "methods_and_checks": ["Each value is from one trajectory of a neutral atom into a slab at rest, by Born–Oppenheimer dynamics in VASP in the functional that is named. It hasn't been checked against measurements."], "members": [{"member": "a rearranged form of amorphous Si₃N₄ with F and NH", "note": "Its own record lists a doubt.", "r²SCAN": 17.26}, {"member": "a rearranged form of amorphous Si₃N₄ with NH₂ and NH", "note": "Its own record lists a doubt.", "r²SCAN": 14.39}]}, {"quantity": "the potential energy at the step with the greatest force on the projectile, in eV", "methods_and_checks": ["Single points in VASP on structures from one r²SCAN trajectory for each member, counted from the slab at rest and the projectile far away. All the methods share those structures, and what an impact leaves is partly chance, so their agreement doesn't make a jump between members a trend. No such energy has been checked against a measurement."], "members": [{"member": "a rearranged form of amorphous Si₃N₄ with F and NH", "note": "Its own record lists a doubt.", "r²SCAN": 10.57, "r²SCAN+rVV10": 10.47, "PBEsol": 10.08, "RPBE": 10.89}, {"member": "a rearranged form of amorphous Si₃N₄ with NH₂ and NH", "note": "Its own record lists a doubt.", "r²SCAN": 10.06, "r²SCAN+rVV10": 9.96, "PBEsol": 9.39, "RPBE": 10.24}], "agreement": {"margin": 0.2, "all methods": {"on_each_member's_sign": {"agree": 2, "disagree": 0}, "on_each_pair's_order": {"agree": 1, "disagree": 0}}, "r²SCAN+rVV10 against r²SCAN": {"on_each_member's_sign": {"agree": 2, "disagree": 0}, "on_each_pair's_order": {"agree": 1, "disagree": 0}, "mean_difference": -0.1, "mean_absolute_difference_as_percent_of_the_mean_size": 1.0, "mean_absolute_difference_in_changes_between_members_as_percent_of_their_mean_size": 0.0}, "PBEsol against r²SCAN": {"on_each_member's_sign": {"agree": 2, "disagree": 0}, "on_each_pair's_order": {"agree": 1, "disagree": 0}, "mean_difference": -0.58, "mean_absolute_difference_as_percent_of_the_mean_size": 5.6, "mean_absolute_difference_in_changes_between_members_as_percent_of_their_mean_size": 35.3}, "RPBE against r²SCAN": {"on_each_member's_sign": {"agree": 2, "disagree": 0}, "on_each_pair's_order": {"agree": 1, "disagree": 0}, "mean_difference": 0.25, "mean_absolute_difference_as_percent_of_the_mean_size": 2.4, "mean_absolute_difference_in_changes_between_members_as_percent_of_their_mean_size": 27.5}}}, {"quantity": "the lasting energy of the relaxed slab and of all that left it, in eV", "methods_and_checks": ["Single points in VASP on structures from one r²SCAN trajectory for each member, counted from the slab at rest and the projectile far away. All the methods share those structures, and what an impact leaves is partly chance, so their agreement doesn't make a jump between members a trend. No such energy has been checked against a measurement. The periodic cells are small, which can change what leaves and the damage. Such cells were tested against much larger ones with Ar, on a learned potential. Where either cell lost an atom off its top, both lost as many in about 70%. The counts of broken bonds differed by 28% of their mean. Bonds are judged by distance."], "members": [{"member": "a rearranged form of amorphous Si₃N₄ with F and NH", "note": "Its own record lists a doubt.", "r²SCAN": 2.76, "r²SCAN+rVV10": 2.72, "PBEsol": 2.29, "RPBE": 2.58}, {"member": "a rearranged form of amorphous Si₃N₄ with NH₂ and NH", "note": "Its own record lists a doubt.", "r²SCAN": 4.73, "r²SCAN+rVV10": 4.7, "PBEsol": 4.05, "RPBE": 3.9}], "agreement": {"margin": 0.3, "all methods": {"on_each_member's_sign": {"agree": 2, "disagree": 0}, "on_each_pair's_order": {"agree": 1, "disagree": 0}}, "r²SCAN+rVV10 against r²SCAN": {"on_each_member's_sign": {"agree": 2, "disagree": 0}, "on_each_pair's_order": {"agree": 1, "disagree": 0}, "mean_difference": -0.035, "mean_absolute_difference_as_percent_of_the_mean_size": 0.9, "mean_absolute_difference_in_changes_between_members_as_percent_of_their_mean_size": 0.5}, "PBEsol against r²SCAN": {"on_each_member's_sign": {"agree": 2, "disagree": 0}, "on_each_pair's_order": {"agree": 1, "disagree": 0}, "mean_difference": -0.575, "mean_absolute_difference_as_percent_of_the_mean_size": 15.4, "mean_absolute_difference_in_changes_between_members_as_percent_of_their_mean_size": 10.7}, "RPBE against r²SCAN": {"on_each_member's_sign": {"agree": 2, "disagree": 0}, "on_each_pair's_order": {"agree": 1, "disagree": 0}, "mean_difference": -0.505, "mean_absolute_difference_as_percent_of_the_mean_size": 13.5, "mean_absolute_difference_in_changes_between_members_as_percent_of_their_mean_size": 33.0}}}]}